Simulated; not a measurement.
{"material": "P4mm BaTiO₃(100) on P-4m2 InGaSb₂(001) [zincblende (100)]", "family": "junctions of semiconductors and insulators", "design": {"substrate": "InGaSb2", "film": "BaTiO3", "fit": 1}, "method": "One abrupt interface between two stoichiometric slabs in vacuum, at 0 K, with the film strained to the substrate. The bulk runs that line the slabs up are on that build too, but HSE06's edges are from an earlier one, and keep the places that they have there against the middle of r²SCAN+rVV10's gap. Indices are on the axes of each space group's standard setting. Each crystal was relaxed beforehand in r²SCAN+rVV10 in VASP. The learned potential PET-MAD ranked its faces and endings, and with D3 chose the arrangement, and but for magnetic metals and some other magnets set the film's thinning and inner displacements and each slab's far face, which DFT at first holds as they are. On earlier builds of our DFT code (PAW, 480 eV, dipole correction), r²SCAN+rVV10 first relaxed up to 6 Å on each side of the interface, and the same atoms of each slab alone, for up to three pairs of endings. The reported pair is the one that then had the highest work of separation less the cost of its two cuts, which is the potential's less what the bare slabs gain in DFT. Our DFT code's own optimiser moved every atom of the film, in the joined cell and alone, and the substrate's outer layers in the joined cell. The bare substrate stayed as it was. Band edges are those of the unstrained bulk crystals in HSE06, plus any spin–orbit shift, lined up by the atoms' potentials in each slab's middle, and followed to the interface along any field there. The spin–orbit shifts of InGaSb₂ are HSE06's own, on that build. They're how far the whole zone's edges move, against the mean potential, when the coupling is turned on. The spin–orbit shifts of BaTiO₃ are from r²SCAN in VASP.", "check_against_measurements": {"summary": "The valence offsets were compared with published measurements on 103 pairs, whatever face was measured, and the conduction offsets on 40, many of them derived from measured gaps. They were 0.91 and 0.93 eV off (root mean square). Half of the valence offsets were within 0.38 eV, but 19 missed by over 1 eV, and the worst by 3.9 eV. Sorted afterwards, those with a face that is said to be made neutral by a partly filled plane, or with a warning of a field, did no better than predicting no change, and those with a gap of over 6 eV were about 1.2 eV off. The work and the dipole are unchecked. About a fifth of the library was added after this comparison: most of its magnets, ordered alloys and semimetals, every crystal of over 24 atoms, and those with Pr, Nd or a noble gas.", "properties": {"valence offset": {"bar": "missed, with a mean error in a change of 0.92 eV, against a bar of 0.35 and 1.76 for predicting no change", "least_change_taken_as_resolved": "0.95 eV"}, "conduction offset": {"bar": "missed, with a mean error in a change of 0.70 eV, against a bar of 0.35 and 1.42 for predicting no change", "least_change_taken_as_resolved": "0.95 eV"}}}, "warnings": ["Under this face, InGaSb₂'s ordered cell has planes with unlike shares of In and Ga, where a random alloy's are alike. So its bare levels and the values belong to this ordering and ending, and needn't be the alloy's.", "InGaSb₂ is a small ordered cell, which stands for a crystal whose mixed atoms are usually disordered. Its gap and band edges may differ from a random one's by a few tenths of an eV.", "Nothing tests how far the two crystals would react in time, or whether this interface could be grown. Other faces, endings or oxygen contents can give very different values."], "caution": "Some of these results are doubtful; see the notes after them.", "substrate": {"formula": "InGaSb2", "space_group": "P-4m2", "lattice_lengths_A": [4.445, 4.445, 6.388], "face": "(001)", "cells_in_the_ending": 2, "outer_planes_before_relaxing": "Ga, Sb₂ at 1.5 Å", "on_the_relaxed_bare_face": "each element's outermost atom lies at a depth of 0.0 Å for Sb, 0.0 Å for Ga and 1.8 Å for In", "hse06_gap_eV": 0.08, "r2scan_rvv10_gap_without_spin_orbit_coupling_eV": 0.07, "spin_orbit_coupling_included": true, "bare_ionisation_energy_eV": 4.33, "bare_electron_affinity_eV": 4.25}, "film": {"formula": "BaTiO3", "space_group": "P4mm", "lattice_lengths_A": [3.976, 3.976, 4.038], "face": "(100)", "cells_in_the_ending": 1, "outer_planes_before_relaxing": "TiO₂, BaO at 2.0 Å", "on_the_relaxed_bare_face": "each element's outermost atom lies at a depth of 0.0 Å for O, 0.1 Å for Ti and 1.9 Å for Ba", "note": "The lattice lengths are the unstrained crystal's, and the bare levels the strained film's.", "hse06_gap_eV": 3.28, "r2scan_rvv10_gap_without_spin_orbit_coupling_eV": 2.21, "spin_orbit_coupling_included": true, "bare_ionisation_energy_eV": 7.39, "bare_electron_affinity_eV": 4.11}, "fit": "5 cells of BaTiO₃(100) on 4 of InGaSb₂(001), with [012] along [010], in 79.0 Å² and 189 atoms; the film is strained by +0.0% and −1.6% in the plane, and started at +1.3% along its normal", "values": {"valence_offset_eV": null, "conduction_offset_eV": null, "work_of_separation_J_per_m2": null, "shortest_distance_across_A": null, "interface_dipole_eV": null, "alignment": null}, "standard_errors": {"valence_offset_eV": null, "conduction_offset_eV": null, "interface_dipole_eV": null}, "definitions": {"valence_offset_eV": "The film's valence edge less the substrate's.", "conduction_offset_eV": "The film's conduction edge less the substrate's.", "work_of_separation_J_per_m2": "The energy to part the interface into two relaxed slabs, with the film still strained.", "shortest_distance_across_A": "The shortest distance between an atom of the substrate and one of the film.", "interface_dipole_eV": "How far joining raises the film's levels against the substrate's, from where a common vacuum level puts them.", "standard_errors": "Rough allowances for a field in a slab, charge in r²SCAN's bands or a semimetal's gap on the k-mesh. They aren't statistical, and leave out the method's own error."}, "search": ["InGaSb₂(001) is made neutral by a partly filled outer plane, and ends, before relaxing and in 2 cells of its face, in Ga, Sb₂ at 1.5 Å", "BaTiO₃ ends, before relaxing and in one cell of its face, in TiO₂, BaO at 2.0 Å", "InGaSb₂'s indices are on its ordered cell's axes, and its (001) is the (100) face of its parent zincblende"], "other_endings": null, "bonding": null, "structure": {"cell_A": [[0.0, 8.889, 0.0], [-8.889, 0.0, 0.0], [0.0, 0.0, 57.6]], "symbols": "Ga Sb Sb In In Sb Sb Ga Ga Sb Sb In In Sb Sb Ga Ga Sb Sb In In Sb Sb Ga Ga Sb Sb In In Sb Sb Ga Ga Sb Sb In In Sb Sb Ga Ga Sb Sb In In Sb Sb Ga Ga Sb Sb In In Sb Sb Ga Ga Sb Sb In In Sb Sb Ga Ba O Ti O O Ba O Ti O O Ba O Ti O O Ba O Ti O O Ba O Ti O O Ba O Ti O O Ba O Ti O O Ba O Ti O O Ba O Ti O O Ba O Ti O O Ba O Ti O O Ba O Ti O O Ba O Ti O O Ba O Ti O O Ba O Ti O O Ba O Ti O O Ba O Ti O O Ba O Ti O O Ba O Ti O O Ba O Ti O O Ba O Ti O O Ba O Ti O O Ba O Ti O O Ba O Ti O O Ba O Ti O O", "substrate_atoms": 64, "positions_from_the_learned_potential_A": [[-2.22, 6.67, 7.03], [-6.67, 4.73, 7.04], [-2.22, 4.17, 7.04], [-8.89, 0.0, 8.83], [-0.0, 4.45, 8.83], [-0.0, 6.67, 10.56], [-8.88, 2.23, 10.56], [-2.22, 6.67, 12.03], [-2.22, 2.22, 12.03], [-6.67, 4.44, 13.51], [-2.22, 4.44, 13.51], [0.0, 0.0, 15.22], [0.0, 4.44, 15.22], [0.0, 6.67, 16.93], [0.0, 2.22, 16.93], [-2.22, 6.67, 18.42], [-2.22, 2.22, 18.42], [-6.67, 4.44, 19.9], [-2.22, 4.44, 19.9], [0.0, 0.0, 21.61], [0.0, 4.44, 21.61], [0.0, 6.67, 23.32], [0.0, 2.22, 23.32], [-2.22, 6.67, 24.8], [-2.22, 2.22, 24.8], [-6.73, 4.45, 26.27], [-2.17, 4.44, 26.27], [-0.01, 8.86, 27.86], [-0.01, 4.42, 28.16], [-0.61, 6.79, 29.64], [-8.26, 2.04, 29.62], [-1.68, 2.13, 30.84], [-6.67, 2.22, 7.03], [-2.22, 0.28, 7.04], [-6.66, 8.61, 7.04], [-4.44, 4.45, 8.83], [-4.44, 0.0, 8.83], [-4.45, 2.23, 10.56], [-4.44, 6.67, 10.56], [-6.67, 2.22, 12.03], [-6.67, 6.67, 12.03], [-2.22, 0.0, 13.51], [-6.67, 0.0, 13.51], [-4.44, 4.44, 15.22], [-4.44, 0.0, 15.22], [-4.44, 2.22, 16.93], [-4.44, 6.67, 16.93], [-6.67, 2.22, 18.42], [-6.67, 6.67, 18.42], [-2.22, 0.0, 19.9], [-6.67, 0.0, 19.9], [-4.44, 4.44, 21.61], [-4.44, 0.0, 21.61], [-4.44, 2.22, 23.32], [-4.44, 6.67, 23.32], [-6.67, 2.22, 24.8], [-6.67, 6.67, 24.8], [-2.29, 8.89, 26.26], [-6.6, 8.89, 26.26], [-4.46, 4.47, 27.9], [-4.44, 0.03, 28.14], [-4.15, 2.36, 29.64], [-4.72, 6.6, 29.65], [-7.18, 6.78, 30.85], [-4.44, 8.75, 50.53], [-5.33, 6.1, 50.57], [-5.34, 6.07, 48.69], [-4.44, 4.33, 48.65], [-3.54, 6.99, 48.65], [-4.44, 8.74, 46.6], [-5.32, 6.11, 46.58], [-5.35, 6.0, 44.67], [-4.44, 4.39, 44.58], [-3.52, 7.04, 44.58], [-4.45, 8.74, 42.6], [-5.33, 6.13, 42.53], [-5.35, 6.0, 40.64], [-4.44, 4.39, 40.55], [-3.52, 7.04, 40.55], [-4.45, 8.74, 38.58], [-5.33, 6.13, 38.5], [-5.34, 6.04, 36.64], [-4.44, 4.39, 36.51], [-3.52, 7.02, 36.51], [-4.46, 8.74, 34.54], [-5.37, 6.14, 34.41], [-5.07, 6.02, 32.57], [-4.41, 4.35, 32.53], [-3.53, 7.08, 32.61], [-2.67, 5.2, 50.53], [-3.55, 2.55, 50.57], [-3.56, 2.52, 48.69], [-2.66, 0.77, 48.65], [-1.76, 3.44, 48.65], [-2.67, 5.18, 46.6], [-3.55, 2.55, 46.58], [-3.57, 2.45, 44.67], [-2.66, 0.83, 44.58], [-1.75, 3.48, 44.58], [-2.67, 5.19, 42.6], [-3.55, 2.57, 42.53], [-3.57, 2.45, 40.64], [-2.66, 0.83, 40.55], [-1.75, 3.48, 40.55], [-2.67, 5.19, 38.58], [-3.55, 2.57, 38.5], [-3.58, 2.47, 36.62], [-2.68, 0.82, 36.53], [-1.74, 3.49, 36.52], [-2.62, 5.17, 34.53], [-3.52, 2.56, 34.45], [-3.84, 2.45, 32.59], [-2.55, 1.05, 32.24], [-1.53, 3.54, 32.18], [-0.89, 1.64, 50.53], [-1.77, 7.88, 50.57], [-1.79, 7.85, 48.69], [-0.89, 6.1, 48.65], [-8.88, 8.77, 48.65], [-0.89, 1.63, 46.6], [-1.77, 7.89, 46.58], [-1.79, 7.78, 44.67], [-0.89, 6.17, 44.58], [-8.86, 8.82, 44.58], [-0.89, 1.63, 42.6], [-1.77, 7.91, 42.53], [-1.79, 7.78, 40.64], [-0.89, 6.17, 40.55], [-8.86, 8.82, 40.55], [-0.89, 1.63, 38.58], [-1.77, 7.91, 38.5], [-1.8, 7.81, 36.62], [-0.88, 6.16, 36.51], [-8.86, 8.81, 36.53], [-0.94, 1.68, 34.52], [-1.79, 8.0, 34.5], [-1.69, 7.78, 32.65], [-0.88, 6.21, 32.68], [-0.06, 0.0, 32.53], [-8.0, 6.98, 50.53], [-8.88, 4.32, 50.57], [-0.01, 4.3, 48.69], [-8.0, 2.55, 48.65], [-7.1, 5.21, 48.65], [-8.0, 6.96, 46.6], [-8.88, 4.33, 46.58], [-0.01, 4.23, 44.67], [-8.0, 2.61, 44.58], [-7.08, 5.26, 44.58], [-8.0, 6.96, 42.6], [-8.88, 4.35, 42.53], [-0.01, 4.23, 40.64], [-8.0, 2.61, 40.55], [-7.08, 5.26, 40.55], [-8.0, 6.96, 38.58], [-8.88, 4.35, 38.5], [-0.02, 4.26, 36.64], [-8.0, 2.6, 36.52], [-7.08, 5.26, 36.53], [-7.95, 6.99, 34.54], [-8.84, 4.37, 34.46], [-8.76, 4.28, 32.62], [-7.9, 2.64, 32.64], [-7.12, 5.37, 32.21], [-6.22, 3.42, 50.53], [-7.1, 0.77, 50.57], [-7.12, 0.74, 48.69], [-6.22, 7.88, 48.65], [-5.32, 1.66, 48.65], [-6.22, 3.41, 46.6], [-7.1, 0.78, 46.58], [-7.12, 0.67, 44.67], [-6.22, 7.94, 44.58], [-5.3, 1.71, 44.58], [-6.22, 3.41, 42.6], [-7.11, 0.79, 42.53], [-7.12, 0.67, 40.64], [-6.22, 7.94, 40.55], [-5.3, 1.71, 40.55], [-6.22, 3.41, 38.58], [-7.11, 0.79, 38.5], [-7.15, 0.7, 36.63], [-6.21, 7.94, 36.53], [-5.31, 1.71, 36.51], [-6.22, 3.44, 34.6], [-7.14, 0.72, 34.48], [-7.26, 0.77, 32.65], [-6.46, 7.96, 32.22], [-5.37, 1.61, 32.65]], "relaxed_positions_A": [[-2.22, 6.67, 7.03], [-6.67, 4.73, 7.04], [-2.22, 4.17, 7.04], [-8.89, 0.0, 8.83], [0.0, 4.45, 8.83], [-0.0, 6.67, 10.56], [-8.88, 2.23, 10.56], [-2.22, 6.67, 12.03], [-2.22, 2.22, 12.03], [-6.67, 4.44, 13.51], [-2.22, 4.44, 13.51], [0.0, 0.0, 15.22], [0.0, 4.44, 15.22], [0.0, 6.67, 16.93], [0.0, 2.22, 16.93], [-2.22, 6.67, 18.42], [-2.22, 2.22, 18.42], [-6.67, 4.44, 19.9], [-2.22, 4.44, 19.9], [0.0, 0.0, 21.61], [0.0, 4.44, 21.61], [0.0, 6.67, 23.32], [0.0, 2.22, 23.32], [-2.22, 6.67, 24.8], [-2.22, 2.22, 24.8], [-6.74, 4.45, 26.29], [-2.15, 4.44, 26.3], [-0.01, 8.84, 27.82], [0.01, 4.4, 28.19], [-0.65, 6.8, 29.65], [-8.23, 1.97, 29.65], [-1.7, 2.12, 30.77], [-6.67, 2.22, 7.03], [-2.22, 0.28, 7.04], [-6.66, 8.61, 7.04], [-4.44, 4.45, 8.83], [-4.44, 0.0, 8.83], [-4.45, 2.23, 10.56], [-4.44, 6.67, 10.56], [-6.67, 2.22, 12.03], [-6.67, 6.67, 12.03], [-2.22, 0.0, 13.51], [-6.67, 0.0, 13.51], [-4.44, 4.44, 15.22], [-4.44, 0.0, 15.22], [-4.44, 2.22, 16.93], [-4.44, 6.67, 16.93], [-6.67, 2.22, 18.42], [-6.67, 6.67, 18.42], [-2.22, 0.0, 19.9], [-6.67, 0.0, 19.9], [-4.44, 4.44, 21.61], [-4.44, 0.0, 21.61], [-4.44, 2.22, 23.32], [-4.44, 6.67, 23.32], [-6.67, 2.22, 24.8], [-6.67, 6.67, 24.8], [-2.31, 8.89, 26.27], [-6.59, 8.88, 26.27], [-4.45, 4.5, 27.88], [-4.45, 0.04, 28.17], [-4.15, 2.39, 29.65], [-4.74, 6.6, 29.68], [-7.19, 6.79, 30.79], [-4.46, 8.76, 50.42], [-5.35, 6.1, 50.46], [-5.36, 6.08, 48.58], [-4.47, 4.32, 48.53], [-3.58, 6.98, 48.53], [-4.47, 8.74, 46.49], [-5.35, 6.11, 46.46], [-5.38, 6.02, 44.55], [-4.47, 4.36, 44.49], [-3.55, 7.02, 44.49], [-4.47, 8.74, 42.5], [-5.35, 6.12, 42.46], [-5.38, 6.02, 40.55], [-4.47, 4.37, 40.49], [-3.55, 7.02, 40.48], [-4.47, 8.74, 38.49], [-5.34, 6.13, 38.45], [-5.36, 6.03, 36.55], [-4.46, 4.38, 36.47], [-3.55, 7.02, 36.46], [-4.49, 8.72, 34.46], [-5.37, 6.14, 34.4], [-5.13, 5.98, 32.51], [-4.44, 4.33, 32.51], [-3.52, 7.05, 32.6], [-2.69, 5.2, 50.42], [-3.58, 2.54, 50.45], [-3.58, 2.53, 48.57], [-2.69, 0.76, 48.53], [-1.79, 3.43, 48.53], [-2.69, 5.19, 46.49], [-3.57, 2.55, 46.47], [-3.6, 2.46, 44.52], [-2.69, 0.8, 44.49], [-1.77, 3.46, 44.49], [-2.7, 5.18, 42.5], [-3.57, 2.56, 42.48], [-3.6, 2.46, 40.51], [-2.69, 0.81, 40.49], [-1.76, 3.47, 40.48], [-2.69, 5.19, 38.49], [-3.57, 2.57, 38.48], [-3.61, 2.46, 36.51], [-2.7, 0.82, 36.5], [-1.75, 3.48, 36.48], [-2.65, 5.15, 34.46], [-3.55, 2.57, 34.46], [-3.85, 2.42, 32.51], [-2.6, 1.0, 32.24], [-1.56, 3.51, 32.18], [-0.92, 1.64, 50.42], [-1.8, 7.87, 50.45], [-1.8, 7.86, 48.57], [-0.91, 6.09, 48.53], [-8.91, 8.76, 48.53], [-0.92, 1.63, 46.49], [-1.79, 7.88, 46.47], [-1.83, 7.79, 44.52], [-0.91, 6.14, 44.49], [-8.88, 8.79, 44.49], [-0.92, 1.62, 42.5], [-1.79, 7.89, 42.47], [-1.83, 7.79, 40.51], [-0.91, 6.14, 40.48], [-8.88, 8.8, 40.48], [-0.92, 1.63, 38.5], [-1.8, 7.9, 38.48], [-1.82, 7.8, 36.5], [-0.9, 6.16, 36.46], [-8.88, 8.81, 36.5], [-0.97, 1.68, 34.46], [-1.81, 7.99, 34.5], [-1.75, 7.74, 32.59], [-0.9, 6.19, 32.68], [-0.08, -0.01, 32.53], [-8.03, 6.98, 50.43], [-8.91, 4.32, 50.46], [-0.02, 4.3, 48.58], [-8.02, 2.54, 48.53], [-7.13, 5.2, 48.53], [-8.03, 6.97, 46.5], [-8.9, 4.33, 46.46], [-0.05, 4.24, 44.55], [-8.02, 2.58, 44.49], [-7.11, 5.24, 44.49], [-8.03, 6.96, 42.5], [-8.9, 4.34, 42.46], [-0.04, 4.24, 40.55], [-8.02, 2.59, 40.48], [-7.1, 5.25, 40.48], [-8.03, 6.97, 38.5], [-8.9, 4.35, 38.45], [-0.03, 4.25, 36.57], [-8.02, 2.6, 36.47], [-7.1, 5.26, 36.48], [-7.97, 6.99, 34.48], [-8.87, 4.38, 34.44], [-8.8, 4.27, 32.59], [-7.94, 2.67, 32.64], [-7.12, 5.38, 32.21], [-6.24, 3.42, 50.43], [-7.13, 0.76, 50.45], [-7.14, 0.75, 48.58], [-6.25, 7.87, 48.53], [-5.35, 1.65, 48.53], [-6.25, 3.41, 46.5], [-7.13, 0.77, 46.47], [-7.16, 0.68, 44.54], [-6.24, 7.92, 44.49], [-5.33, 1.68, 44.49], [-6.25, 3.4, 42.5], [-7.12, 0.78, 42.46], [-7.16, 0.68, 40.54], [-6.24, 7.92, 40.48], [-5.32, 1.69, 40.49], [-6.24, 3.41, 38.5], [-7.12, 0.79, 38.46], [-7.17, 0.69, 36.54], [-6.23, 7.94, 36.48], [-5.33, 1.71, 36.47], [-6.24, 3.43, 34.53], [-7.16, 0.74, 34.46], [-7.29, 0.75, 32.58], [-6.46, 7.97, 32.21], [-5.39, 1.61, 32.64]], "largest_force_eV_per_A": 0.011}, "notes_on_the_results": {"warnings": ["InGaSb₂'s bare levels, and so the dipole, are those of its partly filled plane, and may be far from a real surface's. So may the line-up, where the crystals hardly bond.", "Spin–orbit coupling may close or invert InGaSb₂'s gap, so its edges may be out by a few tenths of an eV.", "The crystals have begun to react or mix, and the values include that. These atoms have lost at least half of their shortest bonds to their own crystal, and are bonded to the other: 2 O of BaTiO₃ (from Ti to Ga).", "Alone, the slab of InGaSb₂ has rearranged, moving an atom of Ga by 1.4 Å. Its bare levels are that slab's, and the work is measured against it.", "The film is thin, and has vacuum above it, so one under an electrode could keep more polarisation. Where the cell is wide enough, it may have lost its field by splitting into columns that are polarised in opposite directions, in a pattern that depends on the cell and can differ between the joined cell and the film alone. The comparison with measurements had nearly rigid films, and doesn't test a freed one.", "The pairs of endings were ranked with nearly rigid films, and another could come first if its film were freed too. The standard errors don't allow for that, or for a tie.", "In r²SCAN+rVV10 the joined cell has next to no gap, so charge may have passed between the crystals, which can keep the film polarised there. Its structure and bonding are less sure for that.", "The comparison with measurements had no search of the whole zone, and took every spin–orbit shift from r²SCAN, so it doesn't test how the edges of InGaSb₂ are found here.", "Only the first pair of endings had its film freed, so the others' values aren't given."], "why_null": "Values of valence_offset_eV, conduction_offset_eV, work_of_separation_J_per_m2, interface_dipole_eV, alignment, shortest_distance_across_A, other_endings and bonding that aren't known to be sound are left out."}, "run_times": ["structure search with the learned potential PET-MAD and D3 (189 atoms): 620 s on 16 vCPUs (AMD EPYC).", "r²SCAN+rVV10 potentials and edges of a bulk crystal in our DFT code, 2 runs (4 to 5 atoms): 4 to 7 s each on 16 vCPUs (AMD EPYC, Intel Xeon).", "HSE06 band edges of a bulk crystal in our DFT code, 2 runs (4 to 5 atoms): 6 to 14 s each on 16 vCPUs (AMD EPYC, Intel Xeon).", "r²SCAN+rVV10 relaxation of a slab in our DFT code, 3 runs (125 to 189 atoms): 604 to 4,182 s each on 16 vCPUs (AMD EPYC).", "r²SCAN+rVV10 single point of a slab in our DFT code, 2 runs (189 atoms): 1,601 to 1,698 s each on 60 vCPUs (AMD EPYC).", "r²SCAN+rVV10 relaxation of a slab in our DFT code, 4 runs (64 to 189 atoms): 81 to 622 s each on 16 vCPUs (AMD EPYC).", "r²SCAN+rVV10 single point of a slab in our DFT code, 3 runs (64 to 125 atoms): 95 to 104 s each on 16 vCPUs (AMD EPYC).", "r²SCAN+rVV10 single point of a slab in our DFT code (125 atoms): 859 s on 16 vCPUs (AMD EPYC).", "r²SCAN+rVV10 single point of a slab in our DFT code (189 atoms): 904 s on 60 vCPUs (Intel Xeon).", "r²SCAN+rVV10 single point of a slab in our DFT code, 2 runs (189 atoms): 402 to 1,246 s each on 32 vCPUs (Intel Xeon).", "r²SCAN+rVV10 single point of a slab in our DFT code, 3 runs (64 to 125 atoms): 61 to 605 s each on 16 vCPUs (AMD EPYC, Intel Xeon).", "potentials and band edges of a bulk crystal in our DFT code, in r²SCAN+rVV10, 2 runs (4 to 5 atoms): 4 to 9 s each on 16 vCPUs (AMD EPYC).", "r²SCAN+rVV10 relaxation of a slab in our DFT code, by its own optimiser, 2 runs (125 to 189 atoms): 180 to 484 s each on 32 vCPUs (AMD EPYC, Intel Xeon).", "HSE06 band edges of InGaSb₂, at listed points and over the zone, in our DFT code (4 atoms): 8 s on 16 vCPUs (AMD EPYC).", "HSE06 band edges of InGaSb₂ over the zone, without and with spin–orbit coupling, each started from r²SCAN, in our DFT code (4 atoms): 70 s on 16 vCPUs (Intel Xeon).", "HSE06 band edges of BaTiO₃, at listed points and over the zone, in our DFT code (5 atoms): 11 s on 16 vCPUs (AMD EPYC)."]}